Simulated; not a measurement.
{"material": "MgCu4In", "structure_type": "space group F-43m", "space_group": "F-43m (216)", "method": "Plane-wave PAW DFT, on a perfect, fully ordered crystal. r²SCAN, PBEsol and RPBE each relaxed it at 0 K within its space group, and searched its primitive cell for a lower electronic or magnetic state. Each keeps its own lattice. The main method is r²SCAN, whose lattice and moments any further method takes, with no such search. Spin–orbit coupling is left out unless it's named. The values are thermal means at 295 K over the interpolated bands' Fermi surface, of both spins. ρλ is the resistivity times the mean free path if every state has the same path, and at equal specularity and reflection a lower one usually means that walls and grain boundaries cost less. Its mean is that of the mean conductivity. The ballistic conductance is per area of the named plane. Sheets are counted in the double-zone scheme where the space group sticks bands together. These values have no lab check of their own.", "conventional_cell_by_method": {"r²SCAN": {"a_A": 6.9857}, "PBEsol": {"a_A": 6.9593}, "RPBE": {"a_A": 7.1672}}, "primitive_cell_in_r²SCAN": {"vectors_A": [[0.0, 3.4928, 3.4928], [3.4928, 0.0, 3.4928], [3.4928, 3.4928, 0.0]], "fractional_sites": [["Mg", 0.0, 0.0, 0.0], ["Cu", 0.6253, 0.6253, 0.6253], ["Cu", 0.6253, 0.6253, 0.1241], ["Cu", 0.6253, 0.1241, 0.6253], ["Cu", 0.1241, 0.6253, 0.6253], ["In", 0.25, 0.25, 0.25]]}, "by_method": {"r²SCAN": {"rho_lambda_1e-16_ohm_m2": 8.6, "ballistic_conductance_1e15_S_m2": {"(001)": 0.846, "(110)": 0.89, "(111)": 0.852, "mean over all planes": 0.872}, "area_of_both_spins_per_A2": 35.5, "mean_speed_1e5_m_s": 8.32, "states_per_eV_and_atom": 0.435}, "PBEsol": {"rho_lambda_1e-16_ohm_m2": 8.61, "ballistic_conductance_1e15_S_m2": {"(001)": 0.845, "(110)": 0.89, "(111)": 0.851, "mean over all planes": 0.871}, "area_of_both_spins_per_A2": 35.5, "mean_speed_1e5_m_s": 8.0, "states_per_eV_and_atom": 0.448}, "RPBE": {"rho_lambda_1e-16_ohm_m2": 8.69, "ballistic_conductance_1e15_S_m2": {"(001)": 0.839, "(110)": 0.881, "(111)": 0.849, "mean over all planes": 0.863}, "area_of_both_spins_per_A2": 35.2, "mean_speed_1e5_m_s": 8.13, "states_per_eV_and_atom": 0.472}, "r²SCAN with spin–orbit coupling": {"rho_lambda_1e-16_ohm_m2": 8.66, "ballistic_conductance_1e15_S_m2": {"(001)": 0.84, "(110)": 0.885, "(111)": 0.846, "mean over all planes": 0.866}, "area_of_both_spins_per_A2": 35.3, "mean_speed_1e5_m_s": 8.31, "states_per_eV_and_atom": 0.434}, "LAK": {"rho_lambda_1e-16_ohm_m2": 8.54, "ballistic_conductance_1e15_S_m2": {"(001)": 0.851, "(110)": 0.897, "(111)": 0.855, "mean over all planes": 0.878}, "area_of_both_spins_per_A2": 35.8, "mean_speed_1e5_m_s": 8.33, "states_per_eV_and_atom": 0.438}, "TASK": {"rho_lambda_1e-16_ohm_m2": 8.8, "ballistic_conductance_1e15_S_m2": {"(001)": 0.826, "(110)": 0.871, "(111)": 0.835, "mean over all planes": 0.852}, "area_of_both_spins_per_A2": 34.7, "mean_speed_1e5_m_s": 8.59, "states_per_eV_and_atom": 0.414}, "HSE06": {"rho_lambda_1e-16_ohm_m2": 7.93, "ballistic_conductance_1e15_S_m2": {"(001)": 0.923, "(110)": 0.964, "(111)": 0.93, "mean over all planes": 0.945}, "area_of_both_spins_per_A2": 38.5, "mean_speed_1e5_m_s": 10.3, "states_per_eV_and_atom": 0.381}}, "mean_rho_lambda": {"range_across_methods_as_percent_of_their_mean": 10.0, "over_copper's_in_the_same_functional": {"r²SCAN": 1.31, "PBEsol": 1.32, "RPBE": 1.26, "r²SCAN with spin–orbit coupling": 1.32, "LAK": 1.3, "TASK": 1.34, "HSE06": 1.21}}, "sheets_in_r²SCAN_at_0_K_with_at_least_1_percent_of_the_area": [{"copies": 1, "form": "open", "percent_of_the_area": 83.0, "mean_speed_1e5_m_s": 8.61}, {"copies": 3, "form": "closed, around electrons", "percent_of_the_area": 7.6, "mean_speed_1e5_m_s": 9.24}, {"copies": 12, "form": "closed, around holes", "percent_of_the_area": 9.8, "mean_speed_1e5_m_s": 4.6}], "percent_of_the_projected_states_within_0.1_eV_of_the_Fermi_level_in_r²SCAN": {"Mg s": 3, "Mg p": 3, "Cu s": 12, "Cu p": 16, "Cu d": 24, "In s": 2, "In p": 39}, "run_times": ["r²SCAN relaxation of the crystal, with a search for lower electronic states, in the DFT code (6 atoms): 72 s on 32 vCPUs (AMD EPYC 9755).", "PBEsol relaxation of the crystal, with a search for lower electronic states, in the DFT code (6 atoms): 37 s on 32 vCPUs (Intel Xeon).", "RPBE relaxation of the crystal, with a search for lower electronic states, in the DFT code (6 atoms): 35 s on 32 vCPUs (AMD EPYC).", "r²SCAN Fermi surface, in the DFT code (6 atoms): 25 s on 16 vCPUs (Intel Xeon 6975P-C).", "PBEsol Fermi surface, in the DFT code (6 atoms): 10 s on 16 vCPUs (Intel Xeon 6975P-C).", "RPBE Fermi surface, in the DFT code (6 atoms): 9 s on 16 vCPUs (Intel Xeon 6975P-C).", "r²SCAN with spin–orbit coupling Fermi surface, in the DFT code (6 atoms): 35 s on 16 vCPUs (Intel Xeon 6975P-C).", "LAK Fermi surface, in the DFT code (6 atoms): 15 s on 16 vCPUs (Intel Xeon 6975P-C).", "TASK Fermi surface, in the DFT code (6 atoms): 13 s on 16 vCPUs (Intel Xeon 6975P-C).", "HSE06 Fermi surface, in the DFT code (6 atoms): 54 s on 16 vCPUs (Intel Xeon 6975P-C)."]}